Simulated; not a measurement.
{"material": "I4/mmm Ba₂SnO₄(001) on Pmmm KAuO₂(010)", "family": "junctions of semiconductors and insulators", "design": {"substrate": "KAuO2", "film": "Ba2SnO4", "fit": 1}, "method": "One abrupt interface between two stoichiometric slabs in vacuum, at 0 K, with the film strained to the substrate. Indices are on the axes of each space group's standard setting. Each crystal was relaxed beforehand in r²SCAN+rVV10 in VASP. The learned potential PET-MAD ranked its faces and endings, and with D3 chose the arrangement, and but for magnetic metals and some other magnets set the film's thinning and inner displacements and each slab's far face, which DFT holds as they are. r²SCAN+rVV10 in our DFT code (PAW, 480 eV, dipole correction) relaxed up to 6 Å on each side of the interface, and the same atoms of each slab alone, for up to three pairs of endings. The values are those of the pair with the highest work of separation less the cost of its two cuts, which is the potential's less what the bare slabs gain in DFT. Band edges are those of the unstrained bulk crystals in HSE06, plus any spin–orbit shift from r²SCAN in VASP, lined up by the atoms' potentials in each slab's middle, and followed to the interface along any field there.", "check_against_measurements": {"summary": "The valence offsets were compared with published measurements on 103 pairs, whatever face was measured, and the conduction offsets on 40, many of them derived from measured gaps. They were 0.91 and 0.93 eV off (root mean square). Half of the valence offsets were within 0.38 eV, but 19 missed by over 1 eV, and the worst by 3.9 eV. Sorted afterwards, those with a face that is said to be made neutral by a partly filled plane, or with a warning of a field, did no better than predicting no change, and those with a gap of over 6 eV were about 1.2 eV off. The work and the dipole are unchecked. About a fifth of the library was added after this comparison: most of its magnets, ordered alloys and semimetals, every crystal of over 24 atoms, and those with Pr, Nd or a noble gas.", "properties": {"valence offset": {"bar": "missed, with a mean error in a change of 0.92 eV, against a bar of 0.35 and 1.76 for predicting no change", "least_change_taken_as_resolved": "0.95 eV"}, "conduction offset": {"bar": "missed, with a mean error in a change of 0.70 eV, against a bar of 0.35 and 1.42 for predicting no change", "least_change_taken_as_resolved": "0.95 eV"}}}, "known_limit": "Our DFT code often warns that a k-mesh, which is shifted off Γ, lacks the crystal's symmetry. For 107 bulk crystals with that warning, the HSE06 gaps were within 0.1 eV of VASP's. Its effect on the slabs is untested.", "warnings": ["Nothing tests how far the two crystals would react in time, or whether this interface could be grown. Other faces, endings or oxygen contents can give very different values."], "caution": "Some of these results are doubtful; see the notes after them.", "substrate": {"formula": "KAuO2", "space_group": "Pmmm", "lattice_lengths_A": [3.025, 3.519, 5.806], "face": "(010)", "cells_in_the_ending": 2, "outer_planes_before_relaxing": "K, Au₂O₄ at 1.8 Å", "on_the_relaxed_bare_face": "each element's outermost atom lies at a depth of 0.0 Å for K, 1.5 Å for Au and 1.5 Å for O", "hse06_gap_eV": 2.9, "r2scan_rvv10_gap_without_spin_orbit_coupling_eV": 1.52, "spin_orbit_coupling_included": true, "bare_ionisation_energy_eV": 3.89, "bare_electron_affinity_eV": 0.99}, "film": {"formula": "Ba2SnO4", "space_group": "I4/mmm", "lattice_lengths_A": [4.144, 4.144, 13.277], "face": "(001)", "cells_in_the_ending": 1, "outer_planes_before_relaxing": "BaO, SnO₂ at 2.1 Å", "on_the_relaxed_bare_face": "each element's outermost atom lies at a depth of 0.0 Å for O, 0.1 Å for Ba and 2.0 Å for Sn", "note": "The lattice lengths are the unstrained crystal's, and the bare levels the strained film's.", "hse06_gap_eV": 4.42, "r2scan_rvv10_gap_without_spin_orbit_coupling_eV": 3.47, "spin_orbit_coupling_included": true, "bare_ionisation_energy_eV": 4.9, "bare_electron_affinity_eV": 0.48}, "fit": "2 cells of Ba₂SnO₄(001) on 2 of KAuO₂(010), with [110] along [001], in 35.1 Å² and 98 atoms; the film is strained by +3.2% and −0.9% in the plane and −0.5% along its normal", "values": {"valence_offset_eV": -0.43, "conduction_offset_eV": 1.09, "work_of_separation_J_per_m2": 0.41, "shortest_distance_across_A": 2.46, "interface_dipole_eV": 0.58, "alignment": "straddling (type I), with the lower conduction edge in KAuO₂ and the higher valence edge in KAuO₂"}, "standard_errors": {}, "definitions": {"valence_offset_eV": "The film's valence edge less the substrate's.", "conduction_offset_eV": "The film's conduction edge less the substrate's.", "work_of_separation_J_per_m2": "The energy to part the interface into two relaxed slabs, with the film still strained.", "shortest_distance_across_A": "The shortest distance between an atom of the substrate and one of the film.", "interface_dipole_eV": "How far joining raises the film's levels against the substrate's, from where a common vacuum level puts them."}, "search": ["the learned potential PET-MAD, with D3's dispersion, relaxed 32 placings, and has a work of separation of 0.44 J/m² for this one", "KAuO₂(010) is made neutral by a partly filled outer plane, and ends, before relaxing and in 2 cells of its face, in K, Au₂O₄ at 1.8 Å", "Ba₂SnO₄ ends, before relaxing and in one cell of its face, in BaO, SnO₂ at 2.1 Å"], "other_endings": [], "bonding": "shortest distance across 2.46 Å (O–K, the film's atom first); contacts within 1.17 times their covalent radii and 0.7 Å of both atoms' shortest: O–K 2.8 per nm² at 2.46 Å, Ba–Au 2.8 per nm² at 3.85 Å", "structure": {"cell_A": [[0.0, 5.806, 0.0], [-6.05, 0.0, 0.0], [0.0, 0.0, 57.6]], "symbols": "K Au O O Au O O K K Au O O Au O O K K Au O O Au O O K K Au O O Au O O K K Au O O Au O O K K Au O O Au O O K K Au O O Au O O K O Ba Sn O O Ba O O Ba Sn O O Ba O O Ba Sn O O Ba O O Ba Sn O O Ba O O Ba Sn O O Ba O O Ba Sn O O Ba O", "substrate_atoms": 56, "positions_from_the_learned_potential_A": [[-6.04, 5.8, 7.06], [-6.05, 2.9, 8.63], [-1.5, 1.58, 8.58], [-1.51, 4.22, 8.59], [-3.02, 2.9, 8.57], [-4.54, 1.58, 8.58], [-4.54, 4.23, 8.58], [-6.05, 0.0, 10.41], [-3.02, 0.0, 10.23], [-6.05, 2.9, 12.11], [-1.51, 1.58, 12.11], [-1.51, 4.23, 12.11], [-3.02, 2.9, 12.12], [-4.54, 1.58, 12.11], [-4.54, 4.23, 12.11], [0.0, 0.0, 13.86], [-3.02, 0.0, 13.86], [0.0, 2.9, 15.62], [-1.51, 1.57, 15.62], [-1.51, 4.24, 15.62], [-3.02, 2.9, 15.62], [-4.54, 1.57, 15.62], [-4.54, 4.24, 15.62], [0.0, 0.0, 17.38], [-3.02, 0.0, 17.38], [0.0, 2.9, 19.14], [-1.51, 1.57, 19.14], [-1.51, 4.24, 19.14], [-3.02, 2.9, 19.14], [-4.54, 1.57, 19.14], [-4.54, 4.24, 19.14], [0.0, 0.0, 20.9], [-3.02, 0.0, 20.9], [0.0, 2.9, 22.66], [-1.51, 1.57, 22.66], [-1.51, 4.24, 22.66], [-3.02, 2.9, 22.66], [-4.54, 1.57, 22.66], [-4.54, 4.24, 22.66], [0.0, 0.0, 24.42], [-3.02, 0.0, 24.42], [-0.0, 2.9, 26.18], [-1.51, 1.57, 26.18], [-1.51, 4.23, 26.18], [-3.02, 2.9, 26.18], [-4.54, 1.57, 26.2], [-4.54, 4.23, 26.19], [-6.04, 5.8, 28.08], [-3.02, 5.8, 27.83], [-6.05, 2.89, 29.72], [-1.52, 1.58, 29.67], [-1.5, 4.21, 29.7], [-3.02, 2.89, 29.67], [-4.53, 1.58, 29.76], [-4.54, 4.2, 29.74], [-3.03, 5.78, 31.02], [-0.58, 2.46, 50.54], [-3.6, 2.46, 50.43], [-0.58, 2.46, 48.51], [-5.11, 1.01, 48.51], [-5.11, 3.91, 48.51], [-3.6, 2.46, 46.59], [-0.57, 2.46, 46.45], [-3.6, 2.46, 43.98], [-0.58, 2.46, 43.85], [-3.6, 2.46, 41.92], [-5.11, 3.91, 41.92], [-5.11, 1.01, 41.92], [-0.58, 2.46, 39.99], [-3.6, 2.46, 39.86], [-0.64, 2.44, 37.38], [-3.59, 2.46, 37.25], [-0.58, 2.45, 35.32], [-5.11, 1.01, 35.37], [-5.11, 3.91, 35.4], [-3.69, 2.52, 33.4], [-0.46, 2.49, 33.31], [-3.6, 5.36, 50.54], [-0.57, 5.36, 50.43], [-3.6, 5.36, 48.51], [-2.09, 3.91, 48.51], [-2.09, 1.01, 48.51], [-0.58, 5.36, 46.59], [-3.6, 5.36, 46.45], [-0.58, 5.36, 43.98], [-3.6, 5.36, 43.85], [-0.58, 5.36, 41.92], [-2.09, 1.01, 41.92], [-2.09, 3.91, 41.92], [-3.6, 5.36, 39.99], [-0.58, 5.36, 39.86], [-3.53, 5.38, 37.4], [-0.6, 5.36, 37.25], [-3.59, 5.37, 35.35], [-2.09, 3.91, 35.28], [-2.09, 1.0, 35.24], [-0.44, 5.33, 33.37], [-3.73, 5.32, 33.33]], "relaxed_positions_A": [[-6.04, 5.8, 7.06], [-6.05, 2.9, 8.63], [-1.5, 1.58, 8.58], [-1.51, 4.22, 8.59], [-3.02, 2.9, 8.57], [-4.54, 1.58, 8.58], [-4.54, 4.23, 8.58], [-6.05, 0.0, 10.41], [-3.02, 0.0, 10.23], [-6.05, 2.9, 12.11], [-1.51, 1.58, 12.11], [-1.51, 4.23, 12.11], [-3.02, 2.9, 12.12], [-4.54, 1.58, 12.11], [-4.54, 4.23, 12.11], [0.0, 0.0, 13.86], [-3.02, 0.0, 13.86], [0.0, 2.9, 15.62], [-1.51, 1.57, 15.62], [-1.51, 4.24, 15.62], [-3.02, 2.9, 15.62], [-4.54, 1.57, 15.62], [-4.54, 4.24, 15.62], [0.0, 0.0, 17.38], [-3.02, 0.0, 17.38], [0.0, 2.9, 19.14], [-1.51, 1.57, 19.14], [-1.51, 4.24, 19.14], [-3.02, 2.9, 19.14], [-4.54, 1.57, 19.14], [-4.54, 4.24, 19.14], [0.0, 0.0, 20.9], [-3.02, 0.0, 20.9], [0.0, 2.9, 22.66], [-1.51, 1.57, 22.66], [-1.51, 4.24, 22.66], [-3.02, 2.9, 22.66], [-4.54, 1.57, 22.66], [-4.54, 4.24, 22.66], [0.0, 0.0, 24.42], [-3.02, 0.0, 24.42], [0.0, 2.9, 26.18], [-1.51, 1.57, 26.17], [-1.51, 4.23, 26.17], [-3.02, 2.9, 26.17], [-4.54, 1.57, 26.18], [-4.54, 4.23, 26.18], [-6.04, 5.79, 28.06], [-3.02, 5.8, 27.83], [-6.06, 2.88, 29.69], [-1.52, 1.57, 29.65], [-1.51, 4.2, 29.67], [-3.03, 2.89, 29.65], [-4.54, 1.57, 29.71], [-4.55, 4.2, 29.69], [-3.05, 5.77, 31.02], [-0.57, 2.46, 50.57], [-3.59, 2.47, 50.45], [-0.57, 2.46, 48.54], [-5.11, 1.01, 48.53], [-5.11, 3.92, 48.53], [-3.6, 2.47, 46.61], [-0.57, 2.47, 46.48], [-3.6, 2.46, 44.01], [-0.57, 2.47, 43.88], [-3.6, 2.46, 41.95], [-5.11, 3.92, 41.95], [-5.11, 1.01, 41.95], [-0.57, 2.47, 40.02], [-3.6, 2.46, 39.88], [-0.64, 2.45, 37.4], [-3.58, 2.47, 37.28], [-0.58, 2.46, 35.34], [-5.1, 1.01, 35.39], [-5.1, 3.92, 35.41], [-3.69, 2.52, 33.43], [-0.44, 2.49, 33.33], [-3.6, 5.37, 50.57], [-0.57, 5.37, 50.45], [-3.6, 5.37, 48.54], [-2.08, 3.92, 48.53], [-2.08, 1.01, 48.53], [-0.57, 5.37, 46.61], [-3.59, 5.37, 46.48], [-0.57, 5.37, 44.01], [-3.6, 5.37, 43.88], [-0.57, 5.37, 41.95], [-2.08, 1.01, 41.95], [-2.08, 3.92, 41.95], [-3.6, 5.37, 40.02], [-0.57, 5.37, 39.88], [-3.52, 5.38, 37.42], [-0.59, 5.37, 37.27], [-3.58, 5.38, 35.37], [-2.09, 3.92, 35.3], [-2.09, 1.01, 35.27], [-0.45, 5.34, 33.41], [-3.73, 5.33, 33.34]], "largest_force_eV_per_A": 0.052}, "notes_on_the_results": {"warnings": ["KAuO₂'s bare levels, and so the dipole, are those of its partly filled plane, and may be far from a real surface's. So may the line-up, where the crystals hardly bond."]}, "run_times": ["structure search with the learned potential PET-MAD and D3 (98 atoms): 212 s on 16 vCPUs (AMD EPYC).", "r²SCAN+rVV10 potentials and edges of a bulk crystal in our DFT code, 2 runs (4 to 7 atoms): 5 s each on 16 vCPUs (AMD EPYC).", "HSE06 band edges of a bulk crystal in our DFT code, 2 runs (4 to 7 atoms): 8 s each on 16 vCPUs (Intel Xeon).", "r²SCAN+rVV10 relaxation of a slab in our DFT code, 3 runs (42 to 98 atoms): 48 to 279 s each on 16 vCPUs (AMD EPYC).", "r²SCAN+rVV10 single point of a slab in our DFT code, 3 runs (42 to 98 atoms): 28 to 200 s each on 16 vCPUs (AMD EPYC, Intel Xeon)."]}